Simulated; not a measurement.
{"series": "Core-level shifts of the host's atoms around a guest on a site of O next to N on a site of O in β-Ga₂O₃", "what_changes": "the guest and the charge, and with them at times the shape or the kind of site", "about": "These values are gathered from the members' own records, and the series may have further members that aren't given here. A pair of members is compared in the methods that have both. The methods disagree on it if two put it in opposite orders, each by more than any stated margin, and it's otherwise too close to tell if one is within that margin. Signs are counted likewise. A percentage is null where the mean size is within the margin. Agreement between methods doesn't show that they're right.", "quantities": [{"quantity": "the Ga 2p shift of the defect's own Ga, or else of the one whose bonds it changes most, or if our count of bonds finds none, of the one within 5.5 Å that has the largest initial-state shift, against its own site in the perfect crystal (or, if it's on none, the mean of the sites), in eV", "methods_and_checks": ["Each is a ΔSCF shift in VASP, with a whole core hole, on r²SCAN's structure in a cell of 170 sites, and is positive for a higher binding energy. A small v is a vacancy. This method missed its lab check: r²SCAN's shifts of hosts' atoms were a mean 56% off those measured for the same bonds at surfaces, at interfaces and in films, mostly too large at charged defects and too small at neutral ones, and its shifts of guests were 89% off. That of Si–H in silicon had the wrong sign, and no metal's line was checked."], "members": [{"member": "C_O–N_O(+1)", "note": "The Ga is on or near a site of its own, 2.0 Å from the nearest part of the defect, and has 3 O at 1.82 to 1.88 Å and 1 C at 1.96 Å. The site of O that holds C is of kind 3 of 3, which has 3 Ga at 1.84 to 1.94 Å in the perfect crystal. The site of O that holds N is of kind 3 of 3, which has 3 Ga at 1.84 to 1.94 Å in the perfect crystal.", "r²SCAN": -0.13, "HSE06": -0.14, "PBEsol": -0.11}, {"member": "C_O–N_O(-1)", "note": "The Ga is on or near a site of its own, 2.0 Å from the nearest part of the defect, and has 1 C at 1.97 Å and 5 O at 1.97 to 2.25 Å. The site of O that holds C is of kind 2 of 3, which has 3 Ga at 1.84 to 1.94 Å in the perfect crystal. The site of O that holds N is of kind 2 of 3, which has 3 Ga at 1.84 to 1.94 Å in the perfect crystal.", "r²SCAN": -0.88, "HSE06": -0.92, "PBEsol": -0.84}, {"member": "Cl_O–N_O(0)", "note": "The Ga is on or near a site of its own, 2.0 Å from the nearest part of the defect, and has 4 O at 1.94 to 2.06 Å, 1 N at 1.96 Å and 1 Cl at 2.44 Å. The site of O that holds Cl is of kind 3 of 3, which has 3 Ga at 1.84 to 1.94 Å in the perfect crystal. The site of O that holds N is of kind 1 of 3, which has 4 Ga at 1.87 to 2.07 Å in the perfect crystal.", "r²SCAN": -0.13, "HSE06": -0.15, "PBEsol": -0.11}, {"member": "F_O–N_O(0)", "note": "The Ga is on or near a site of its own, 2.0 Å from the nearest part of the defect, and has 5 O at 1.96 to 2.14 Å and 1 N at 1.97 Å. The site of O that holds F is of kind 3 of 3, which has 3 Ga at 1.84 to 1.94 Å in the perfect crystal. The site of O that holds N is of kind 1 of 3, which has 4 Ga at 1.87 to 2.07 Å in the perfect crystal. Another Ga's initial-state shift in r²SCAN is the other way, +0.52 eV against this one's -0.28.", "r²SCAN": -0.39, "HSE06": -0.41, "PBEsol": -0.36}, {"member": "N_O–N_O(+2)", "note": "The Ga is on or near a site of its own, 2.0 Å from the nearest part of the defect, and has 3 O at 1.81 to 1.84 Å and 1 N at 1.99 Å. The site of O that holds N is of kind 3 of 3, which has 3 Ga at 1.84 to 1.94 Å in the perfect crystal. The site of O that holds N is of kind 3 of 3, which has 3 Ga at 1.84 to 1.94 Å in the perfect crystal.", "r²SCAN": 0.75, "HSE06": 0.79, "PBEsol": 0.71}, {"member": "N_O–N_O(0)", "note": "The Ga is on or near a site of its own, 1.9 Å from the nearest part of the defect, and has 3 O at 1.84 to 1.87 Å and 1 N at 1.94 Å. The site of O that holds N is of kind 2 of 3, which has 3 Ga at 1.84 to 1.94 Å in the perfect crystal. The site of O that holds N is of kind 2 of 3, which has 3 Ga at 1.84 to 1.94 Å in the perfect crystal.", "r²SCAN": -0.08, "HSE06": -0.08, "PBEsol": -0.06}], "agreement": {"margin": 0.1, "all methods": {"on_each_member's_sign": {"agree": 5, "disagree": 0, "too_close_to_tell": 1}, "on_each_pair's_order": {"agree": 12, "disagree": 0, "too_close_to_tell": 3}}, "HSE06 against r²SCAN": {"on_each_member's_sign": {"agree": 5, "disagree": 0, "too_close_to_tell": 1}, "on_each_pair's_order": {"agree": 12, "disagree": 0, "too_close_to_tell": 3}, "mean_difference": -0.00833, "mean_absolute_difference_as_percent_of_the_mean_size": 5.5, "mean_absolute_difference_in_changes_between_members_as_percent_of_their_mean_size": 5.2}, "PBEsol against r²SCAN": {"on_each_member's_sign": {"agree": 5, "disagree": 0, "too_close_to_tell": 1}, "on_each_pair's_order": {"agree": 12, "disagree": 0, "too_close_to_tell": 3}, "mean_difference": 0.015, "mean_absolute_difference_as_percent_of_the_mean_size": 7.2, "mean_absolute_difference_in_changes_between_members_as_percent_of_their_mean_size": 4.7}}}, {"quantity": "the O 1s shift of any O that is bonded to H, or else of the defect's own O, or else of the one whose bonds it changes most, or if our count of bonds finds none, of the one within 5.5 Å that has the largest initial-state shift, against its own site in the perfect crystal (or, if it's on none, the mean of the sites), in eV", "methods_and_checks": ["Each is a ΔSCF shift in VASP, with a whole core hole, on r²SCAN's structure in a cell of 170 sites, and is positive for a higher binding energy. A small v is a vacancy. This method missed its lab check: r²SCAN's shifts of hosts' atoms were a mean 56% off those measured for the same bonds at surfaces, at interfaces and in films, mostly too large at charged defects and too small at neutral ones, and its shifts of guests were 89% off. That of Si–H in silicon had the wrong sign, and no metal's line was checked."], "members": [{"member": "C_O–N_O(+3)", "note": "The O is on or near a site of its own, 1.4 Å from the nearest part of the defect, and has 1 C at 1.38 Å and 2 Ga at 2.05 Å. The empty site of O is of kind 3 of 3, which has 3 Ga at 1.84 to 1.94 Å in the perfect crystal. The site of O that holds N is of kind 3 of 3, which has 3 Ga at 1.84 to 1.94 Å in the perfect crystal.", "r²SCAN": 2.88, "HSE06": 2.95, "PBEsol": 2.77}, {"member": "N_O–N_O(+2)", "note": "The O is on or near a site of its own, 3.2 Å from the nearest part of the defect, and has 4 Ga at 1.91 to 2.07 Å. It was chosen for its initial-state shift. The site of O that holds N is of kind 3 of 3, which has 3 Ga at 1.84 to 1.94 Å in the perfect crystal. The site of O that holds N is of kind 3 of 3, which has 3 Ga at 1.84 to 1.94 Å in the perfect crystal.", "r²SCAN": 0.88, "HSE06": 0.91, "PBEsol": 0.84}, {"member": "N_O–N_O(0)", "note": "The O is on or near a site of its own, 2.7 Å from the nearest part of the defect, and has 4 Ga at 1.87 to 2.10 Å. It was chosen for its initial-state shift. The site of O that holds N is of kind 2 of 3, which has 3 Ga at 1.84 to 1.94 Å in the perfect crystal. The site of O that holds N is of kind 2 of 3, which has 3 Ga at 1.84 to 1.94 Å in the perfect crystal.", "r²SCAN": -0.15, "HSE06": -0.15, "PBEsol": -0.13}], "agreement": {"margin": 0.1, "all methods": {"on_each_member's_sign": {"agree": 3, "disagree": 0}, "on_each_pair's_order": {"agree": 3, "disagree": 0}}, "HSE06 against r²SCAN": {"on_each_member's_sign": {"agree": 3, "disagree": 0}, "on_each_pair's_order": {"agree": 3, "disagree": 0}, "mean_difference": 0.0333, "mean_absolute_difference_as_percent_of_the_mean_size": 2.6, "mean_absolute_difference_in_changes_between_members_as_percent_of_their_mean_size": 2.3}, "PBEsol against r²SCAN": {"on_each_member's_sign": {"agree": 3, "disagree": 0}, "on_each_pair's_order": {"agree": 3, "disagree": 0}, "mean_difference": -0.0433, "mean_absolute_difference_as_percent_of_the_mean_size": 4.3, "mean_absolute_difference_in_changes_between_members_as_percent_of_their_mean_size": 4.3}}}]}